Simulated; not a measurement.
{"material": "F-43m CdTe(110) on Pnma YF₃(111)", "family": "junctions of semiconductors and insulators", "design": {"substrate": "YF3", "film": "CdTe", "fit": 1}, "method": "One abrupt interface between two stoichiometric slabs in vacuum, at 0 K, with the film strained to the substrate. Indices are on the axes of each space group's standard setting. Each crystal was relaxed beforehand in r²SCAN+rVV10 in VASP. The learned potential PET-MAD ranked its faces and endings, and with D3 chose the arrangement, and but for magnetic metals and some other magnets set the film's thinning and inner displacements and each slab's far face, which DFT holds as they are. r²SCAN+rVV10 in our DFT code (PAW, 480 eV, dipole correction) relaxed up to 6 Å on each side of the interface, and the same atoms of each slab alone, for up to three pairs of endings. The values are those of the pair with the highest work of separation less the cost of its two cuts, which is the potential's less what the bare slabs gain in DFT. Band edges are those of the unstrained bulk crystals in HSE06, plus any spin–orbit shift from r²SCAN in VASP, lined up by the atoms' potentials in each slab's middle, and followed to the interface along any field there.", "check_against_measurements": {"summary": "The valence offsets were compared with published measurements on 103 pairs, whatever face was measured, and the conduction offsets on 40, many of them derived from measured gaps. They were 0.91 and 0.93 eV off (root mean square). Half of the valence offsets were within 0.38 eV, but 19 missed by over 1 eV, and the worst by 3.9 eV. Sorted afterwards, those with a face that is said to be made neutral by a partly filled plane, or with a warning of a field, did no better than predicting no change, and those with a gap of over 6 eV were about 1.2 eV off. The work and the dipole are unchecked. About a fifth of the library was added after this comparison: most of its magnets, ordered alloys and semimetals, every crystal of over 24 atoms, and those with Pr, Nd or a noble gas.", "properties": {"valence offset": {"bar": "missed, with a mean error in a change of 0.92 eV, against a bar of 0.35 and 1.76 for predicting no change", "least_change_taken_as_resolved": "0.95 eV"}, "conduction offset": {"bar": "missed, with a mean error in a change of 0.70 eV, against a bar of 0.35 and 1.42 for predicting no change", "least_change_taken_as_resolved": "0.95 eV"}}}, "known_limit": "Our DFT code often warns that a k-mesh, which is shifted off Γ, lacks the crystal's symmetry. For 107 bulk crystals with that warning, the HSE06 gaps were within 0.1 eV of VASP's. Its effect on the slabs is untested.", "warnings": ["Nothing tests how far the two crystals would react in time, or whether this interface could be grown. Other faces, endings or oxygen contents can give very different values."], "caution": "Some of these results are doubtful; see the notes after them.", "substrate": {"formula": "YF3", "space_group": "Pnma", "lattice_lengths_A": [6.37, 6.835, 4.34], "face": "(111)", "cells_in_the_ending": 1, "outer_planes_before_relaxing": "F, F₃ at 0.5 Å, YF₂ at 1.1 Å, Y at 1.4 Å (the cut goes through a plane of F₂, and leaves it partly filled, with F)", "on_the_relaxed_bare_face": "each element's outermost atom lies at a depth of 0.0 Å for F and 1.0 Å for Y", "hse06_gap_eV": 10.31, "r2scan_rvv10_gap_without_spin_orbit_coupling_eV": 8.72, "spin_orbit_coupling_included": true, "bare_ionisation_energy_eV": 10.42, "bare_electron_affinity_eV": 0.11}, "film": {"formula": "CdTe", "space_group": "F-43m", "lattice_lengths_A": [6.527, 6.527, 6.527], "face": "(110)", "cells_in_the_ending": 1, "outer_planes_before_relaxing": "CdTe, CdTe at 2.3 Å", "on_the_relaxed_bare_face": "each element's outermost atom lies at a depth of 0.0 Å for Te and 0.8 Å for Cd", "note": "The lattice lengths are the unstrained crystal's, and the bare levels the strained film's.", "hse06_gap_eV": 1.29, "r2scan_rvv10_gap_without_spin_orbit_coupling_eV": 1.17, "spin_orbit_coupling_included": true, "bare_ionisation_energy_eV": 5.42, "bare_electron_affinity_eV": 4.13}, "fit": "2 cells of CdTe(110) on 1 of YF₃(111), with [1-12] along [10-1], in 59.5 Å² and 136 atoms; the film is strained by +2.5% and −3.7% in the plane and +1.1% along its normal", "values": {"valence_offset_eV": 4.95, "conduction_offset_eV": -4.08, "work_of_separation_J_per_m2": 0.49, "shortest_distance_across_A": 2.4, "interface_dipole_eV": -0.05, "alignment": "straddling (type I), with the lower conduction edge in CdTe and the higher valence edge in CdTe"}, "standard_errors": {}, "definitions": {"valence_offset_eV": "The film's valence edge less the substrate's.", "conduction_offset_eV": "The film's conduction edge less the substrate's.", "work_of_separation_J_per_m2": "The energy to part the interface into two relaxed slabs, with the film still strained.", "shortest_distance_across_A": "The shortest distance between an atom of the substrate and one of the film.", "interface_dipole_eV": "How far joining raises the film's levels against the substrate's, from where a common vacuum level puts them."}, "search": ["the learned potential PET-MAD, with D3's dispersion, relaxed 32 placings, and has a work of separation of 0.50 J/m² for this one", "YF₃ ends, before relaxing and in one cell of its face, in F, F₃ at 0.5 Å, YF₂ at 1.1 Å, Y at 1.4 Å (the cut goes through a plane of F₂, and leaves it partly filled, with F)", "CdTe ends, before relaxing and in one cell of its face, in CdTe, CdTe at 2.3 Å"], "other_endings": [], "bonding": "shortest distance across 2.40 Å (Cd–F, the film's atom first); contacts within 1.17 times their covalent radii and 0.7 Å of both atoms' shortest: Te–Y 5.0 per nm² at 3.31–3.57 Å", "structure": {"cell_A": [[7.708, 0.0, 0.0], [2.443, 7.719, 0.0], [0.0, 0.0, 56.0]], "symbols": "F F F F Y F F Y Y F F Y F F F F F F F F Y F F Y Y F F Y F F F F F F F F Y F F Y Y F F Y F F F F F F F F Y F F Y Y F F Y F F F F F F F F Y F F Y Y F F Y F F F F F F F F Y F F Y Y F F Y F F F F Cd Te Cd Te Cd Te Cd Te Cd Te Cd Te Cd Te Cd Te Cd Te Cd Te Cd Te Cd Te Cd Te Cd Te Cd Te Cd Te Cd Te Cd Te Cd Te Cd Te", "substrate_atoms": 96, "positions_from_the_learned_potential_A": [[3.55, 3.01, 7.13], [8.06, 5.27, 7.4], [5.99, 7.61, 7.7], [1.35, 1.55, 7.72], [1.57, 3.66, 8.17], [9.6, 7.42, 8.3], [3.41, 5.2, 8.2], [4.97, 3.54, 8.66], [4.04, 7.31, 8.81], [5.76, 5.55, 9.02], [7.2, 3.18, 8.95], [7.6, 6.91, 9.04], [5.39, 1.49, 9.41], [3.03, 2.95, 9.74], [8.95, 5.17, 9.81], [3.29, 0.2, 10.24], [0.93, 1.13, 10.33], [5.36, 3.68, 10.83], [3.67, 6.12, 10.85], [8.9, 7.48, 10.96], [6.76, 1.97, 11.32], [7.04, 5.76, 11.48], [8.6, 3.32, 11.52], [2.61, 1.8, 11.73], [9.2, 5.49, 12.05], [3.21, 3.95, 12.23], [4.8, 1.48, 12.34], [5.08, 5.28, 12.47], [5.33, 7.52, 12.79], [0.53, 1.19, 12.9], [6.51, 3.55, 13.0], [3.23, 6.2, 13.44], [8.61, 7.13, 13.54], [2.89, 2.06, 13.98], [8.87, 4.43, 14.08], [6.51, 5.81, 14.19], [4.32, 0.35, 14.5], [4.6, 4.14, 14.62], [6.17, 1.67, 14.72], [0.16, 0.14, 14.9], [6.79, 3.81, 15.26], [0.78, 2.27, 15.43], [4.8, 7.52, 15.53], [2.63, 3.6, 15.65], [2.89, 5.85, 15.96], [8.23, 7.24, 16.07], [4.06, 1.88, 16.18], [8.49, 4.54, 16.62], [6.17, 5.46, 16.71], [0.45, 0.4, 17.15], [6.43, 2.76, 17.26], [4.06, 4.14, 17.37], [4.32, 6.4, 17.68], [2.16, 2.48, 17.8], [3.72, 0.01, 17.9], [7.87, 6.19, 18.07], [4.35, 2.14, 18.43], [6.05, 0.61, 18.61], [2.35, 5.86, 18.71], [7.9, 1.93, 18.83], [8.15, 4.19, 19.14], [5.79, 5.57, 19.25], [1.62, 0.22, 19.35], [6.05, 2.87, 19.79], [3.72, 3.8, 19.89], [8.15, 6.45, 20.33], [3.98, 1.09, 20.43], [1.62, 2.48, 20.54], [1.88, 4.73, 20.86], [7.42, 0.79, 21.01], [3.74, 6.05, 21.11], [5.45, 4.51, 21.24], [1.9, 0.5, 21.6], [6.05, 6.67, 21.8], [7.63, 4.22, 21.89], [5.45, 0.28, 22.02], [5.75, 2.5, 22.31], [3.28, 3.87, 22.46], [9.33, 6.28, 22.57], [3.57, 1.17, 23.0], [1.23, 2.15, 23.06], [5.74, 4.82, 23.49], [3.93, 7.17, 23.63], [6.82, 0.8, 23.88], [7.07, 3.07, 24.14], [7.43, 6.83, 24.22], [8.9, 4.49, 24.47], [2.91, 2.78, 24.49], [9.69, 6.54, 24.78], [3.6, 4.94, 24.89], [5.05, 2.6, 24.94], [5.43, 6.32, 25.1], [3.09, 0.77, 25.55], [0.82, 2.28, 25.58], [6.58, 4.56, 25.94], [3.6, 6.94, 26.3], [6.98, 0.81, 48.08], [4.09, 7.31, 48.87], [7.79, 4.3, 46.42], [7.79, 7.16, 46.29], [6.61, 0.51, 44.0], [3.97, 7.21, 44.0], [2.75, 0.51, 41.67], [7.82, 7.21, 41.67], [6.61, 0.51, 39.34], [3.97, 7.21, 39.34], [7.83, 4.37, 37.01], [7.82, 7.21, 37.0], [6.61, 0.51, 34.67], [3.97, 7.21, 34.67], [7.83, 4.37, 32.34], [7.82, 7.21, 32.34], [6.6, 0.41, 29.95], [4.0, 7.23, 30.01], [7.92, 4.44, 27.93], [7.9, 7.23, 27.54], [4.34, 4.66, 48.08], [6.72, 3.45, 48.87], [2.72, 0.44, 46.42], [2.72, 3.3, 46.29], [3.97, 4.37, 44.0], [6.6, 3.35, 44.0], [7.83, 4.37, 41.67], [2.75, 3.35, 41.67], [3.97, 4.37, 39.34], [6.6, 3.35, 39.34], [2.75, 0.51, 37.01], [2.75, 3.35, 37.0], [3.97, 4.37, 34.67], [6.6, 3.35, 34.67], [2.75, 0.51, 32.34], [2.75, 3.35, 32.34], [4.02, 4.4, 30.06], [6.58, 3.26, 30.05], [2.89, 0.81, 27.92], [2.82, 3.54, 27.72]], "relaxed_positions_A": [[3.55, 3.01, 7.13], [8.06, 5.27, 7.4], [5.99, 7.61, 7.7], [1.35, 1.55, 7.72], [1.57, 3.66, 8.17], [9.6, 7.42, 8.3], [3.41, 5.2, 8.2], [4.97, 3.54, 8.66], [4.04, 7.31, 8.81], [5.76, 5.55, 9.02], [7.2, 3.18, 8.95], [7.6, 6.91, 9.04], [5.39, 1.49, 9.41], [3.03, 2.95, 9.74], [8.95, 5.17, 9.81], [3.29, 0.2, 10.24], [0.93, 1.13, 10.33], [5.36, 3.68, 10.83], [3.67, 6.12, 10.85], [8.9, 7.48, 10.96], [6.76, 1.97, 11.32], [7.04, 5.76, 11.48], [8.6, 3.32, 11.52], [2.61, 1.8, 11.73], [9.2, 5.49, 12.05], [3.21, 3.95, 12.23], [4.8, 1.48, 12.34], [5.08, 5.28, 12.47], [5.33, 7.52, 12.79], [0.53, 1.19, 12.9], [6.51, 3.55, 13.0], [3.23, 6.2, 13.44], [8.61, 7.13, 13.54], [2.89, 2.06, 13.98], [8.87, 4.43, 14.08], [6.51, 5.81, 14.19], [4.32, 0.35, 14.5], [4.6, 4.14, 14.62], [6.17, 1.67, 14.72], [0.16, 0.14, 14.9], [6.79, 3.81, 15.26], [0.78, 2.27, 15.43], [4.8, 7.52, 15.53], [2.63, 3.6, 15.65], [2.89, 5.85, 15.96], [8.23, 7.24, 16.07], [4.06, 1.88, 16.18], [8.49, 4.54, 16.62], [6.17, 5.46, 16.71], [0.45, 0.4, 17.15], [6.43, 2.76, 17.26], [4.06, 4.14, 17.37], [4.32, 6.4, 17.68], [2.16, 2.48, 17.8], [3.72, 0.01, 17.9], [7.87, 6.19, 18.07], [4.35, 2.14, 18.43], [6.05, 0.61, 18.61], [2.35, 5.86, 18.71], [7.9, 1.93, 18.83], [8.15, 4.19, 19.14], [5.79, 5.57, 19.25], [1.62, 0.22, 19.35], [6.05, 2.87, 19.79], [3.72, 3.8, 19.89], [8.15, 6.45, 20.33], [3.98, 1.09, 20.43], [1.62, 2.47, 20.52], [1.87, 4.73, 20.86], [7.42, 0.79, 21.0], [3.73, 6.05, 21.1], [5.43, 4.51, 21.25], [1.9, 0.5, 21.59], [6.04, 6.67, 21.79], [7.62, 4.22, 21.87], [5.45, 0.27, 22.03], [5.75, 2.5, 22.3], [3.29, 3.87, 22.44], [9.34, 6.28, 22.56], [3.57, 1.17, 22.98], [1.22, 2.15, 23.04], [5.74, 4.81, 23.47], [3.93, 7.17, 23.62], [6.82, 0.79, 23.87], [7.07, 3.06, 24.14], [7.43, 6.83, 24.17], [8.9, 4.49, 24.44], [2.9, 2.78, 24.48], [9.7, 6.54, 24.77], [3.61, 4.94, 24.86], [5.05, 2.6, 24.9], [5.45, 6.31, 25.08], [3.09, 0.77, 25.5], [0.82, 2.26, 25.54], [6.59, 4.57, 25.9], [3.62, 6.95, 26.29], [6.96, 0.79, 48.07], [4.07, 7.3, 48.86], [7.77, 4.29, 46.41], [7.78, 7.15, 46.28], [6.59, 0.49, 44.0], [3.95, 7.2, 44.0], [2.74, 0.49, 41.67], [7.8, 7.2, 41.67], [6.59, 0.49, 39.33], [3.95, 7.2, 39.33], [7.81, 4.35, 37.0], [7.8, 7.2, 37.0], [6.59, 0.49, 34.67], [3.95, 7.2, 34.67], [7.81, 4.35, 32.33], [7.8, 7.2, 32.33], [6.56, 0.41, 29.95], [3.96, 7.2, 30.01], [7.92, 4.5, 27.94], [7.86, 7.28, 27.52], [4.33, 4.65, 48.07], [6.7, 3.44, 48.86], [2.7, 0.43, 46.41], [2.7, 3.29, 46.28], [3.96, 4.35, 44.0], [6.58, 3.34, 44.0], [7.81, 4.35, 41.67], [2.73, 3.34, 41.67], [3.96, 4.35, 39.33], [6.58, 3.34, 39.33], [2.74, 0.49, 37.0], [2.73, 3.34, 37.0], [3.96, 4.35, 34.67], [6.58, 3.34, 34.67], [2.74, 0.49, 32.33], [2.73, 3.34, 32.33], [4.0, 4.37, 30.06], [6.57, 3.27, 30.03], [2.77, 0.77, 27.88], [2.81, 3.52, 27.7]], "largest_force_eV_per_A": 0.06}, "notes_on_the_results": {"warnings": ["YF₃'s bare levels, and so the dipole, are those of its partly filled plane, and may be far from a real surface's. So may the line-up, where the crystals hardly bond."]}, "run_times": ["structure search with the learned potential PET-MAD and D3 (136 atoms): 414 s on 16 vCPUs (AMD EPYC).", "r²SCAN+rVV10 potentials and edges of a bulk crystal in our DFT code, 2 runs (2 to 16 atoms): 4 to 5 s each on 16 vCPUs (AMD EPYC).", "HSE06 band edges of a bulk crystal in our DFT code, 2 runs (2 to 16 atoms): 9 s each on 16 vCPUs (AMD EPYC, Intel Xeon).", "r²SCAN+rVV10 relaxation of a slab in our DFT code, 3 runs (40 to 136 atoms): 21 to 267 s each on 16 vCPUs (AMD EPYC).", "r²SCAN+rVV10 single point of a slab in our DFT code, 3 runs (40 to 136 atoms): 54 to 344 s each on 16 vCPUs (AMD EPYC, Intel Xeon)."]}